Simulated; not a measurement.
{"series": "Adsorption of the methylaluminium chlorides on bare NiSi(010), in the setting Pnma, whose b is the shortest axis", "what_changes": "the number of Cl", "about": "These values are gathered from the members' own records, and the series may have further members that aren't given here. A pair of members is compared in the methods that have both. The methods disagree on it if two put it in opposite orders, each by more than any stated margin, and it's otherwise too close to tell if one is within that margin. Signs are counted likewise. A percentage is null where the mean size is within the margin. Agreement between methods doesn't show that they're right.", "quantities": [{"quantity": "adsorption energy, in eV", "methods_and_checks": ["Plane-wave PAW DFT, with one adsorbate in a periodic slab's cell. A learned potential proposed the poses, r²SCAN+rVV10 relaxed the best, and the other functionals took its lowest structure, which they relaxed again on metals and left as it was elsewhere, so another form may be lower in them. Each value is for the lowest structure found in which the adsorbate stays whole, counted from the clean slab and the free adsorbate, and is negative for binding. A member that reacted in every start, or in effect in its lowest structure, is missing. Reactions weren't searched for and no barrier was calculated, so a member with no remark on a lower product may be only metastable too. Members can also differ in their cell, as each one's coverage shows, and unlike surfaces in their slab's thickness and in how fully they're ended."], "members": [{"member": "AlMe3", "note": "0.9 per nm²; Al bonded to the surface's Ni at 2.40 Å; counted from a metastable form of the clean slab; counted from the monomer, though its vapour can be largely dimers; the search also met a lower product of a reaction, at -2.96 eV in r²SCAN+rVV10; its class is unchecked against measurements; its own record has a doubt", "r²SCAN+rVV10": -1.29, "rev-vdW-DF2": -1.02, "vdW-DF2": -0.33}, {"member": "AlMe2Cl", "note": "0.9 per nm²; Al bonded to the surface's Ni at 2.43 Å; counted from a metastable form of the clean slab; counted from the monomer, though its vapour can be largely dimers; the search also met a lower product of a reaction, at -2.53 eV in r²SCAN+rVV10; its class is unchecked against measurements; its own record has a doubt", "r²SCAN+rVV10": -1.9, "rev-vdW-DF2": -1.6, "vdW-DF2": -0.64}, {"member": "AlMeCl2", "note": "0.9 per nm²; Cl bonded to the surface's Ni at 2.38 Å; counted from a metastable form of the clean slab; counted from the monomer, though its vapour can be largely dimers; the search also met a lower product of a reaction, at -2.49 eV in r²SCAN+rVV10; its class is unchecked against measurements; its own record has a doubt", "r²SCAN+rVV10": -2.12, "rev-vdW-DF2": -1.83, "vdW-DF2": -1.06}, {"member": "AlCl3", "note": "0.9 per nm²; Cl bonded to the surface's Ni at 2.38 Å; counted from a metastable form of the clean slab; counted from the monomer, though its vapour can be largely dimers; its class is unchecked against measurements; its own record has a doubt", "r²SCAN+rVV10": -2.25, "rev-vdW-DF2": -1.96, "vdW-DF2": -1.19}], "agreement": {"margin": 0.05, "all methods": {"on_each_member's_sign": {"agree": 4, "disagree": 0}, "on_each_pair's_order": {"agree": 6, "disagree": 0}}, "rev-vdW-DF2 against r²SCAN+rVV10": {"on_each_member's_sign": {"agree": 4, "disagree": 0}, "on_each_pair's_order": {"agree": 6, "disagree": 0}, "mean_difference": 0.287, "mean_absolute_difference_as_percent_of_the_mean_size": 15.2, "mean_absolute_difference_in_changes_between_members_as_percent_of_their_mean_size": 2.9}, "vdW-DF2 against r²SCAN+rVV10": {"on_each_member's_sign": {"agree": 4, "disagree": 0}, "on_each_pair's_order": {"agree": 6, "disagree": 0}, "mean_difference": 1.08, "mean_absolute_difference_as_percent_of_the_mean_size": 57.4, "mean_absolute_difference_in_changes_between_members_as_percent_of_their_mean_size": 29.0}}}]}